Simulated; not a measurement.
{"formula": "KTlH2Cl4", "space_group": "I422", "property": "Bader charges", "method": {"name": "r²SCAN, with Bader's analysis of the density", "program": "our DFT code", "known_error": "In our tests on over 100 crystals, our DFT code's and VASP's mean charges of an element differed by 0.01 e in the median, and by about 0.3 e at most, in perchlorates, where our DFT code's match a calculation with all the electrons."}, "notes": ["A Bader charge is not an oxidation state: in a salt it's usually smaller, and in an alloy it also counts how the atoms share the space.", "Our own script averages the atoms' charges, and gives any maximum of the density on a bond between two like atoms of a non-metal or metalloid to those atoms.", "The values leave out spin–orbit coupling.", "The remaining notes are on the crystal's structure and ground state.", "Without spin–orbit coupling, the gap in r²SCAN of a halide of Tl or Pb is typically about 10% too narrow.", "With spin–orbit coupling a gap in r²SCAN is usually too narrow, so it needn't be nearer the real one than the gap without."], "values": {"mean_charges_e": {"K": 0.88, "Tl": 0.76, "H": 0.42, "Cl": -0.62}, "mean_basin_volumes_Å3": {"K": 21.7, "Tl": 30.8, "H": 2.8, "Cl": 33.8}}, "structure": {"cell": {"a": 6.995, "c": 7.899}, "sites": [["K", "2a", 0, 0, 0], ["Tl", "2b", 0, 0, 0.5], ["H", "4d", 0, 0.5, 0.25], ["Cl", "8j", 0.3427, 0.8427, 0.25]], "relaxed_in": "r²SCAN", "starting_structure": "a guess, made by putting other elements into another crystal's structure, and relaxing or resizing it with learned potentials"}, "ground_state": {"method": "r²SCAN", "program": "our DFT code", "energy_above_hull_meV_per_atom": 1, "magnetic_order": "none"}, "run_times": {"this_property": ["Our DFT code, r²SCAN single point with Bader charges (8 atoms, 192 k-points): 11 s on 4 vCPUs (Intel Xeon)."]}}